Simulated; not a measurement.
{"property": "segregation of a dopant, solute or vacancy to a planar fault", "host": "AlN", "host_structure": "wurtzite", "fault": "inversion domain boundary of the type IDB* on (1 0 -1 0)", "guest": "Si on a site of N, at a charge of −1", "series": ["Guests on sites of N at the inversion domain boundary of the type IDB* on (1 0 -1 0) in wurtzite AlN"], "definition": "A segregation energy is that of the cell with the guest at a site, less that with it at the reference, 9.0 Å from the fault's middle. A negative one means that the fault binds the guest. The two elements change places across the boundary, and one side is shifted by c/2, so that as built no like atoms bond. The cell has a uniform background of opposite charge, and no free carriers. The record is for this charge alone, which needn't be the stable one.", "method": "r²SCAN, with plane waves and PAW, in a fixed periodic cell of 336 sites, in which the faults lie 19 Å apart and the guest 9.3 Å from its images. The learned potential PET-MAD, which knows no charge, relaxed 24 starts, with the guest or its neighbours pushed off each site. r²SCAN relaxed every atom, from each ideal site and from a form off it, shaken and without symmetry. The plane waves faded out smoothly about a cutoff of 510 eV, with Gaussian smearing of 0.01 eV, and energies are taken to zero width. The k-mesh was 2×2×1, shifted off Γ. The DFT code's search for lower electronic states ran on each final structure, and included magnetic ones. HSE06 and PBEsol repeated the main sites as single points on r²SCAN's structures, at 480 and 480 eV. The structures were scaled by 1.002 for PBEsol, which brings the pure host to that functional's own volume. There is no spin–orbit coupling, and no vibration or temperature. Neighbours are listed out to 2.30 Å, or to 1.22 times the nearest one's distance if that is more.", "known_errors": "No segregation energy has been checked against a measurement. Wider or longer cells moved ten guests' energies by 0.003 eV (3%) on average, and at most by 0.019. A search with about three times the starts, and harder shakes, changed one of 32 cases drawn at random by over 0.01 eV: an interstitial H, by 0.08. None of those guests had a lone pair.", "segregation_energy_on_the_site_nearest_the_fault's_middle_eV": {"r2SCAN": 0.028, "HSE06": 0.07, "PBEsol": 0.029}, "agreement": "The methods agree on the sign. They span 0.042, or 99% of their mean size.", "lowest_site_near_the_fault": {"height_ang": -4.5, "segregation_energy_eV": {"r2SCAN": -0.014, "HSE06": -0.014, "PBEsol": -0.013}}, "sites": [{"height_ang": -0.94, "segregation_energy_eV": {"r2SCAN": 0.028, "HSE06": 0.07, "PBEsol": 0.029}, "r2SCAN": {"without_the_guest": {"neighbours_ang": "2 Al at 1.871, 1 Al at 1.883, 1 Al at 1.921", "bader_charge_e": -2.5}, "neighbours_ang": "2 Al at 2.177, 1 Al at 2.182, 1 Al at 2.303, 1 Al at 2.568", "move_off_the_site_ang": 0.3, "bader_charge_e": -2.88, "gap_on_a_mesh_that_misses_the_band_edges_eV": 2.7}}, {"height_ang": -1.81, "segregation_energy_eV": {"r2SCAN": 0.053, "HSE06": 0.056, "PBEsol": 0.062}, "r2SCAN": {"without_the_guest": {"neighbours_ang": "2 Al at 1.874, 2 Al at 1.892", "bader_charge_e": -2.51}, "neighbours_ang": "2 Al at 2.177, 1 Al at 2.205, 1 Al at 2.230", "move_off_the_site_ang": 0.05, "bader_charge_e": -2.84, "gap_on_a_mesh_that_misses_the_band_edges_eV": 2.78}}, {"height_ang": -3.6, "segregation_energy_eV": {"r2SCAN": 0.015}, "r2SCAN": {"without_the_guest": {"neighbours_ang": "2 Al at 1.887, 2 Al at 1.897", "bader_charge_e": -2.5}, "neighbours_ang": "2 Al at 2.189, 1 Al at 2.201, 1 Al at 2.236", "move_off_the_site_ang": 0.04, "bader_charge_e": -2.84, "gap_on_a_mesh_that_misses_the_band_edges_eV": 2.6}}, {"height_ang": -4.5, "segregation_energy_eV": {"r2SCAN": -0.014, "HSE06": -0.014, "PBEsol": -0.013}, "r2SCAN": {"without_the_guest": {"neighbours_ang": "3 Al at 1.888, 1 Al at 1.901", "bader_charge_e": -2.5}, "neighbours_ang": "2 Al at 2.187, 1 Al at 2.194, 1 Al at 2.238", "move_off_the_site_ang": 0.04, "bader_charge_e": -2.83, "gap_on_a_mesh_that_misses_the_band_edges_eV": 2.66}}, {"height_ang": -7.19, "segregation_energy_eV": {"r2SCAN": -0.002}, "r2SCAN": {"without_the_guest": {"neighbours_ang": "3 Al at 1.888, 1 Al at 1.900", "bader_charge_e": -2.5}, "neighbours_ang": "3 Al at 2.189, 1 Al at 2.237", "move_off_the_site_ang": 0.04, "bader_charge_e": -2.83, "gap_on_a_mesh_that_misses_the_band_edges_eV": 2.67}}, {"height_ang": 8.98, "role": "the reference", "stands_at_eV": 0.0, "r2SCAN": {"without_the_guest": {"neighbours_ang": "3 Al at 1.888, 1 Al at 1.900", "bader_charge_e": -2.5}, "neighbours_ang": "3 Al at 2.189, 1 Al at 2.237", "move_off_the_site_ang": 0.04, "bader_charge_e": -2.84, "gap_on_a_mesh_that_misses_the_band_edges_eV": 2.67}}], "clean_fault_r2SCAN": {"energy_mJ_per_m2": 245, "expansion_along_the_normal_ang": 0.029, "volume_for_each_site_ang3": 10.42}, "perfect_crystal_r2SCAN": {"space_group": "P6_3mc (186)", "unstrained_cell_to_which_the_indices_refer": {"a_ang": 3.107, "b_ang": 3.107, "c_ang": 4.979, "alpha": 90.0, "beta": 90.0, "gamma": 120.0}, "bulk_modulus_at_fixed_shape_and_sites_GPa": 211, "unstrained_gap_eV": 4.91}, "structures_r2SCAN": {"about": "The atoms are those nearest the guest, in Å from it, with z along the fault's normal.", "cell_ang": [[9.321, 0.0, 0.0], [0.0, 9.958, 0.0], [0.0, 0.0, 37.73]], "at_a_height_of_-0.94_ang": ["Si 0.000 0.000 0.000", "Al -1.804 -0.432 -1.140", "Al 1.804 -0.432 -1.140", "Al 0.000 0.527 2.117", "Al 0.000 2.302 -0.058", "Al 0.000 -2.566 -0.110", "N -1.661 -2.328 -1.087", "N 1.661 -2.328 -1.087", "N 0.000 2.436 1.886", "N 3.184 0.283 -0.115", "N -3.184 0.282 -0.115", "N -1.606 -0.166 2.807", "N 1.606 -0.166 2.807", "N 0.000 -2.693 1.827", "N -1.616 0.261 -2.887", "N 1.616 0.261 -2.887", "N -1.569 2.843 -0.990", "N 1.569 2.843 -0.990"], "at_the_reference": ["Si 0.000 0.000 0.000", "Al 1.769 0.712 1.072", "Al -1.769 0.712 1.072", "Al 0.000 0.717 -2.071", "Al 0.000 -2.237 0.024", "Al 0.000 2.905 0.020", "N 3.180 0.009 0.044", "N -3.180 0.009 0.044", "N 0.000 -2.621 -1.848", "N 1.605 -2.622 0.966", "N -1.605 -2.622 0.966", "N 0.000 2.610 -1.895", "N 1.598 0.016 -2.807", "N -1.597 0.016 -2.807", "N 1.636 2.607 0.990", "N -1.636 2.607 0.990", "N 1.621 0.014 2.831", "N -1.621 0.014 2.831"]}, "run_times": ["r²SCAN relaxation of the perfect crystal, in the DFT code (4 atoms): 10 s on 8 vCPUs (AMD EPYC).", "a search of a boundary's structures on the learned potential PET-MAD (56 atoms): 50 s on 16 vCPUs (AMD EPYC).", "r²SCAN relaxation of a fault, with single points of it and of the perfect crystal, in the DFT code (56 atoms): 285 s on 16 vCPUs (AMD EPYC).", "a search of a guest's sites and forms on the learned potential PET-MAD (336 atoms): 464 s on 16 vCPUs (AMD EPYC).", "r²SCAN runs of the wide cell without a guest, in the DFT code, 2 runs (336 atoms): 23 to 100 s each on 16 vCPUs (AMD EPYC, Intel Xeon).", "r²SCAN relaxation and single point of a guest at one site, in the DFT code, 12 runs (336 atoms): 304 to 930 s each on 16 vCPUs (AMD EPYC, Intel Xeon).", "HSE06 single points on r²SCAN's structures, in the DFT code (336 atoms): 3,407 s on 32 vCPUs (AMD EPYC 9755).", "PBEsol search for the perfect crystal's volume, in the DFT code (4 atoms): 4 s on 8 vCPUs (AMD EPYC).", "PBEsol single points on r²SCAN's structures, in the DFT code, 4 runs (336 atoms): 191 to 250 s each on 16 vCPUs (AMD EPYC 9755, Intel Xeon)."]}